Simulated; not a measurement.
{"formula": "Fr2YInCl6", "space_group": "Fm-3m", "property": "orbital make-up of the electronic states", "method": {"name": "r²SCAN+rVV10, with Löwdin's projections of the states", "program": "our DFT code", "known_error": "In our tests on 61 crystals, our DFT code and VASP agreed within 0.05 eV on a centre and 1 point on a share nine times in ten, but another choice of orbitals often changes a share by 10 to 60% of itself, and typically moves a centre by 0.1 eV, or by 0.3 for an early metal's d and 0.7 for a metal's p."}, "notes": ["Our DFT code projects the states on free atoms' orbitals, made orthogonal by Löwdin's method, and our own script averages over energy, so counts and shares are approximate.", "A shell's centre is the mean energy of the middle 80% of its filled states, over all its element's atoms, and its marks are the means around their 10% and 90% points. Its count includes its share of the bonds, so a formally empty shell has one too.", "Energies are from the valence-band top, and states are counted down to −17 eV. A shell may have gaps between its marks, so its centre is a mean and needn't be a level. Weight in a distant band can pull a mark far out, and the centre too.", "The shares of the highest filled and the lowest empty state are means over any states that are degenerate with them. Those within 0.3 eV can differ, since a flatter band nearby can outweigh that state.", "The rest of the states lies in shells that aren't named, such as most elements' outer s, or in no orbital, as between the atoms. Most metals' empty p shells aren't projected on, so their neighbours' counts and shares take in part of that weight.", "The d shell of Y is wide enough to take in part of the neighbours' states, so its weight in the filled states can be too high.", "These states are calculated without spin–orbit coupling, which would split In 5p.", "The remaining notes are on the crystal's structure and ground state.", "Nearly all the compounds of Fr from which the hull is built are copies of like elements' compounds, so a missing competing phase is likelier than usual.", "The gap of a halide in r²SCAN+rVV10 is typically 25 to 35% too narrow, by our tests."], "structure": {"cell": {"a": 11.22}, "sites": [["Fr", "8c", 0.25, 0.25, 0.25], ["Y", "4a", 0, 0, 0], ["In", "4b", 0.5, 0.5, 0.5], ["Cl", "24e", 0.2333, 0, 0]], "relaxed_in": "r²SCAN+rVV10", "starting_structure": "a guess, made by putting other elements into another crystal's structure, with its cell estimated from like compounds, by learned potentials and a fit to DFT's volumes"}, "values": {"filled_shells": {"Y 4d": {"electrons_per_atom": 1.7, "centre_eV": null, "lower_mark_eV": null, "upper_mark_eV": -2.7}, "In 5s": {"electrons_per_atom": 1.9, "centre_eV": -2.02, "lower_mark_eV": -5.3, "upper_mark_eV": -0.2}, "In 5p": {"electrons_per_atom": 0.9, "centre_eV": null, "lower_mark_eV": null, "upper_mark_eV": -3.1}, "Cl 3p": {"electrons_per_atom": 5.5, "centre_eV": -3.08, "lower_mark_eV": -4.2, "upper_mark_eV": -2.4}}, "shares_within_0.3_eV_of_the_valence_band_top_percent": {"In 5s": 58, "Cl 3p": 34, "Y 4d": 3, "the rest": 5}, "shares_within_0.3_eV_of_the_conduction_band_bottom_percent": {"Y 4d": 59, "In 5p": 18, "Cl 3p": 6, "the rest": 17}, "shares_of_the_highest_filled_state_percent": {"In 5s": 57, "Cl 3p": 39, "the rest": 4}, "shares_of_the_lowest_empty_state_percent": {"Y 4d": 47, "In 5p": 30, "Cl 3p": 2, "the rest": 21}}, "ground_state": {"method": "r²SCAN+rVV10", "program": "our DFT code", "energy_above_hull_meV_per_atom": 38, "magnetic_order": "none"}, "notes_on_the_results": {"notes": ["Part of Y 4d lies far down, among the s bands, which pull its lower mark down to −15.3 eV, and can pull its centre too, which comes out at −5.20 eV, so neither is given as a value.", "Part of In 5p lies far down, among the s bands, which pull its lower mark down to −15.3 eV, and can pull its centre too, which comes out at −6.53 eV, so neither is given as a value."]}, "run_times": {"this_property": ["Our DFT code, r²SCAN+rVV10 single point with density of states (10 atoms, 4×4×4 k-mesh, 9×9×9 k-mesh for the density of states): 21 s on 16 vCPUs (Intel Xeon)."]}}